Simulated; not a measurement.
{"series": "Diffusion of Pd along the Σ3 (111)[1-10] symmetric tilt boundary of metals", "what_changes": "the host", "about": "These values are gathered from the members' own records, and the series may have further members that aren't given here. A pair of members is compared in the methods that have both. The methods disagree on it if two put it in opposite orders, each by more than any stated margin, and it's otherwise too close to tell if one is within that margin. Signs are counted likewise. A percentage is null where the mean size is within the margin. Agreement between methods doesn't show that they're right.", "quantities": [{"quantity": "activation energy in the easiest direction, in eV", "methods_and_checks": ["r²SCAN forms and saddles in the DFT code, from a learned potential's search, with the other methods as single points on those structures, scaled to their own lattices. They're at 0 K, with one defect in a small periodic cell. Each activation energy counts from the lowest state in its own cell, so a boundary that binds the mover can have a higher one than the crystal and still carry more. H, B, C, N and O were made to travel only as interstitials. This sort missed its lab check, of activation energies in metals. Differences between guests in one metal were off by 0.41 eV, or 148% of their measured size. Differences between metals' self-diffusion were off by 0.50 eV, or 54% of their measured size. Most guests' measurements are of the triple product, which includes segregation, and were compared with the route's top over the guest in the perfect crystal. The median of three of our higher-energy boundaries stood for a polycrystal. Each was taken in its easiest direction, though a real polycrystal needs the harder ones too."], "members": [{"member": "Cu (fcc)", "r²SCAN": 2.01, "PBEsol": 2.14, "RPBE": 1.77}, {"member": "Mo (bcc)", "r²SCAN": 1.9, "PBEsol": 1.96, "RPBE": 1.82}], "agreement": {"margin": 0.05, "all methods": {"on_each_member's_sign": {"agree": 2, "disagree": 0}, "on_each_pair's_order": {"agree": 0, "disagree": 0, "too_close_to_tell": 1}}, "PBEsol against r²SCAN": {"on_each_member's_sign": {"agree": 2, "disagree": 0}, "on_each_pair's_order": {"agree": 1, "disagree": 0}, "mean_difference": 0.095, "mean_absolute_difference_as_percent_of_the_mean_size": 4.9, "mean_absolute_difference_in_changes_between_members_as_percent_of_their_mean_size": 63.6}, "RPBE against r²SCAN": {"on_each_member's_sign": {"agree": 2, "disagree": 0}, "on_each_pair's_order": {"agree": 0, "disagree": 0, "too_close_to_tell": 1}, "mean_difference": -0.16, "mean_absolute_difference_as_percent_of_the_mean_size": 8.2, "mean_absolute_difference_in_changes_between_members_as_percent_of_their_mean_size": 145.5}}}, {"quantity": "segregation energy of the lowest state, in eV (negative where it's bound)", "methods_and_checks": ["r²SCAN forms and saddles in the DFT code, from a learned potential's search, with the other methods as single points on those structures, scaled to their own lattices. They're at 0 K, with one defect in a small periodic cell. Each activation energy counts from the lowest state in its own cell, so a boundary that binds the mover can have a higher one than the crystal and still carry more. H, B, C, N and O were made to travel only as interstitials. This sort missed its lab check, of activation energies in metals. Differences between guests in one metal were off by 0.41 eV, or 148% of their measured size. Differences between metals' self-diffusion were off by 0.50 eV, or 54% of their measured size. Most guests' measurements are of the triple product, which includes segregation, and were compared with the route's top over the guest in the perfect crystal. The median of three of our higher-energy boundaries stood for a polycrystal. Each was taken in its easiest direction, though a real polycrystal needs the harder ones too."], "members": [{"member": "Cu (fcc)", "r²SCAN": 0.01, "PBEsol": 0.01, "RPBE": 0.0}, {"member": "Mo (bcc)", "r²SCAN": -1.33, "PBEsol": -1.19, "RPBE": -1.22}], "agreement": {"margin": 0.05, "all methods": {"on_each_member's_sign": {"agree": 1, "disagree": 0, "too_close_to_tell": 1}, "on_each_pair's_order": {"agree": 1, "disagree": 0}}, "PBEsol against r²SCAN": {"on_each_member's_sign": {"agree": 1, "disagree": 0, "too_close_to_tell": 1}, "on_each_pair's_order": {"agree": 1, "disagree": 0}, "mean_difference": 0.07, "mean_absolute_difference_as_percent_of_the_mean_size": 10.4, "mean_absolute_difference_in_changes_between_members_as_percent_of_their_mean_size": 10.4}, "RPBE against r²SCAN": {"on_each_member's_sign": {"agree": 1, "disagree": 0, "too_close_to_tell": 1}, "on_each_pair's_order": {"agree": 1, "disagree": 0}, "mean_difference": 0.05, "mean_absolute_difference_as_percent_of_the_mean_size": 9.0, "mean_absolute_difference_in_changes_between_members_as_percent_of_their_mean_size": 9.0}}}, {"quantity": "activation energy in the easiest direction less the perfect crystal's, in eV", "methods_and_checks": ["r²SCAN forms and saddles in the DFT code, from a learned potential's search, with the other methods as single points on those structures, scaled to their own lattices. They're at 0 K, with one defect in a small periodic cell. Each activation energy counts from the lowest state in its own cell, so a boundary that binds the mover can have a higher one than the crystal and still carry more. H, B, C, N and O were made to travel only as interstitials. This sort missed its lab check, of activation energies in metals. Differences between guests in one metal were off by 0.41 eV, or 148% of their measured size. Differences between metals' self-diffusion were off by 0.50 eV, or 54% of their measured size. Most guests' measurements are of the triple product, which includes segregation, and were compared with the route's top over the guest in the perfect crystal. The median of three of our higher-energy boundaries stood for a polycrystal. Each was taken in its easiest direction, though a real polycrystal needs the harder ones too."], "members": [{"member": "Cu (fcc)", "r²SCAN": -0.06, "PBEsol": -0.06, "RPBE": -0.06}, {"member": "Mo (bcc)", "r²SCAN": -2.04, "PBEsol": -1.77, "RPBE": -1.65}], "agreement": {"margin": 0.05, "all methods": {"on_each_member's_sign": {"agree": 2, "disagree": 0}, "on_each_pair's_order": {"agree": 1, "disagree": 0}}, "PBEsol against r²SCAN": {"on_each_member's_sign": {"agree": 2, "disagree": 0}, "on_each_pair's_order": {"agree": 1, "disagree": 0}, "mean_difference": 0.135, "mean_absolute_difference_as_percent_of_the_mean_size": 12.9, "mean_absolute_difference_in_changes_between_members_as_percent_of_their_mean_size": 13.6}, "RPBE against r²SCAN": {"on_each_member's_sign": {"agree": 2, "disagree": 0}, "on_each_pair's_order": {"agree": 1, "disagree": 0}, "mean_difference": 0.195, "mean_absolute_difference_as_percent_of_the_mean_size": 18.6, "mean_absolute_difference_in_changes_between_members_as_percent_of_their_mean_size": 19.7}}}, {"quantity": "activation energy of that mover's dilute flux in the easiest direction less the perfect crystal's, in eV (with the segregation energy counted)", "methods_and_checks": ["r²SCAN forms and saddles in the DFT code, from a learned potential's search, with the other methods as single points on those structures, scaled to their own lattices. They're at 0 K, with one defect in a small periodic cell. Each activation energy counts from the lowest state in its own cell, so a boundary that binds the mover can have a higher one than the crystal and still carry more. H, B, C, N and O were made to travel only as interstitials. This sort missed its lab check, of activation energies in metals. Differences between guests in one metal were off by 0.41 eV, or 148% of their measured size. Differences between metals' self-diffusion were off by 0.50 eV, or 54% of their measured size. Most guests' measurements are of the triple product, which includes segregation, and were compared with the route's top over the guest in the perfect crystal. The median of three of our higher-energy boundaries stood for a polycrystal. Each was taken in its easiest direction, though a real polycrystal needs the harder ones too."], "members": [{"member": "Cu (fcc)", "r²SCAN": -0.05, "PBEsol": -0.05, "RPBE": -0.05}, {"member": "Mo (bcc)", "r²SCAN": -3.37, "PBEsol": -2.97, "RPBE": -2.86}], "agreement": {"margin": 0.05, "all methods": {"on_each_member's_sign": {"agree": 1, "disagree": 0, "too_close_to_tell": 1}, "on_each_pair's_order": {"agree": 1, "disagree": 0}}, "PBEsol against r²SCAN": {"on_each_member's_sign": {"agree": 1, "disagree": 0, "too_close_to_tell": 1}, "on_each_pair's_order": {"agree": 1, "disagree": 0}, "mean_difference": 0.2, "mean_absolute_difference_as_percent_of_the_mean_size": 11.7, "mean_absolute_difference_in_changes_between_members_as_percent_of_their_mean_size": 12.0}, "RPBE against r²SCAN": {"on_each_member's_sign": {"agree": 1, "disagree": 0, "too_close_to_tell": 1}, "on_each_pair's_order": {"agree": 1, "disagree": 0}, "mean_difference": 0.255, "mean_absolute_difference_as_percent_of_the_mean_size": 14.9, "mean_absolute_difference_in_changes_between_members_as_percent_of_their_mean_size": 15.4}}}]}